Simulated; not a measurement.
{"formula": "RaGdF5", "space_group": "C2/c", "property": "effective masses", "method": {"name": "r²SCAN without spin–orbit coupling or phonons, as the bare bands' conductivity masses, averaged over each edge's carriers at 300 K", "program": "The DFT code and BoltzTraP2 26.3.1"}, "notes": ["A carrier's mass is the harmonic mean over directions.", "The distance to the next band is the least at one k-point, among the states within 0.1 eV of the edge.", "A density-of-states mass is that of one band with both spins which would hold as many carriers.", "Spin–orbit coupling on its heavy atoms can change the masses markedly.", "The moments are held in their order, which a real crystal may have lost at 300 K. Another order, even of nearly the same energy, can halve or double a heavy mass.", "Values are capped at 50 mₑ. A heavier mass is only rough, and the interpolation's noise can make it far too light.", "Coordinates of k are in the reciprocal axes of the conventional cell.", "The remaining notes are on the crystal's structure and ground state.", "Nearly all the compounds of Ra from which the hull is built are copies of like elements' compounds, so a missing competing phase is likelier than usual.", "The gap of a halide in r²SCAN is typically 25 to 35% too narrow, by our tests.", "With spin–orbit coupling a gap in r²SCAN is usually too narrow, so it needn't be nearer the real one than the gap without.", "r²SCAN can choose the wrong magnetic order, or give one to a crystal that really has none."], "caution": "Some of these results are doubtful; see the notes after them.", "values": {"electron_mass_mₑ": "over 50", "electron_masses_by_direction_mₑ": {"at 3° from c": "over 50", "at 3° from the normal to the bc plane": "over 50", "along b": "over 50"}, "electron_density_of_states_mass_mₑ": 32, "effective_density_of_conduction_states_at_300_K_per_cm3": 4.5e+21, "conduction_bottom_at": "zone-boundary point k = (0.5, 0.5, 0)", "distance_to_the_next_conduction_band_of_its_spin_eV": 0.0, "distance_to_the_conduction_bottom_of_the_other_spin_eV": 1.0, "hole_mass_mₑ": 16, "hole_masses_by_direction_mₑ": {"at 7° from [10−1]": 8.4, "at 9° from [101]": 18, "along b": "over 50"}, "hole_density_of_states_mass_mₑ": 9.4, "effective_density_of_valence_states_at_300_K_per_cm3": 7.3e+20, "valence_top_at": "Γ", "distance_to_the_next_valence_band_of_its_spin_eV": 0.0, "distance_to_the_valence_top_of_the_other_spin_eV": 0.3}, "structure": {"cell": {"a": 4.522, "b": 16.578, "c": 6.032, "beta": 92.45}, "sites": [["Ra", "4e", 0, 0.172, 0.25], ["Gd", "4e", 0, 0.4268, 0.25], ["F", "4e", 0, 0.8833, 0.25], ["F", "8f", 0.0118, 0.3173, 0.0138], ["F", "8f", 0.2247, 0.4659, 0.5909]], "relaxed_in": "r²SCAN", "starting_structure": "a guess, made by putting other elements into another crystal's structure, with its cell estimated from like compounds, by learned potentials and a fit to DFT's volumes"}, "ground_state": {"method": "r²SCAN", "program": "dft", "energy_above_hull_meV_per_atom": 0, "magnetic_order": "ferromagnetic", "kind_of_order_is_decided_in_this_method": false}, "notes_on_the_results": {"notes": ["Electrons, whose edge lies at the zone-boundary point k = (0.5, 0.5, 0): 81 mₑ at 3° from c, 230 at 3° from the normal to the bc plane and 5100 along b, with a harmonic mean of 180. Their density-of-states mass, that of one band with both spins which would hold as many carriers as all their valleys do, is 31.8 mₑ. At the edge's own wavevector, the next band of its spin lies 0.03 eV higher. Among the states within 0.1 eV of the edge, that vertical distance falls to zero. The other spin's edge lies about 1.00 eV higher.", "Holes, whose edge lies at Γ: 8.37 mₑ at 7° from [10−1], 18.5 at 9° from [101] and 95 along b, with a harmonic mean of 16.3. Their density-of-states mass, that of one band with both spins which would hold as many carriers as all their valleys do, is 9.44 mₑ. At the edge's own wavevector, the next band of its spin lies 0.06 eV lower. Among the states within 0.1 eV of the edge, that vertical distance falls to zero. The other spin's edge lies about 0.30 eV lower.", "HSE06 puts the conduction bottom at Γ, so the electrons' masses may differ from these.", "The conduction bottom is probably gadolinium's empty 4f level, as it chiefly was in 161 of the 162 similar crystals with such heavy electrons whose edges we analysed. The electrons' masses then depend strongly on where that level falls, and in one repeat a second code's was nearly three times as heavy.", "The remaining notes are on the crystal's structure and ground state.", "The magnetic order is undecided, since the lowest states are too close to rank with confidence.", "The gap depends on the order: in r²SCAN and on the same k-points, another state, with opposed spins and no net moment, has a gap that is 0.08 eV wider."], "on_the_method": {"known_error": "We have no test on magnets or on bands as narrow as its electrons' and holes', whose masses depend strongly on the functional, and whose real carriers often hop as small polarons."}}, "run_times": {"this_property": ["r²SCAN single point with band energies, 4 runs (14 atoms, 162 k-points, spin-polarised): from 80 s (bands at 78 k-points) to 2.0 min (bands at 281 k-points) on 16 vCPUs (Intel Xeon), summing to 7.2 min.", "BoltzTraP2, band interpolation and Boltzmann transport (14 atoms, 30 bands, 319 irreducible k-points): 9 s on 4 vCPUs (AMD EPYC).", "Together these used 1.9 vCPU-hours."]}}